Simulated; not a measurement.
{"formula": "Cs2Gd2Bi2S", "space_group": "I4/mmm", "property": "magnetic ground state among collinear orders", "method": {"name": "r²SCAN+rVV10", "program": "dft", "known_error": "On compounds whose moments are Gd's in our tests, it told rightly whether a magnet has a net moment or is an antiferromagnet in 74 of 88, and gave a net moment to 14 of the 68 antiferromagnets. Its competing phases and elements may have used any of our builds. Put on one zero, their energies agreed within 0.13 meV per atom in nine of ten, but about one magnetic run in fifty ended in another state."}, "notes": ["The moments are spins alone, and a site's is that within a sphere whose radius is about 0.4 of its atom's shortest bond.", "The values with spin–orbit coupling rest on a further run, with no atom moved and the spins started along c. All the others leave it out.", "The polarisation is averaged over about 0.1 eV."], "caution": "Some of these results are doubtful; see the notes after them.", "structure": {"cell": {"a": 5.333, "c": 19.408}, "sites": [["Cs", "4e", 0, 0, 0.1834], ["Gd", "4c", 0, 0.5, 0], ["Bi", "4e", 0, 0, 0.3945], ["S", "2a", 0, 0, 0]], "relaxed_in": "r²SCAN+rVV10", "starting_structure": "a guess, made by putting other elements into another crystal's structure, and relaxing or resizing it with learned potentials"}, "values": {"magnetic_order": "ferromagnetic", "kind_of_order_is_decided_in_this_method": false, "net_moment_μB_per_formula_unit": 13.98, "magnetisation_T": 0.59, "site_moments_μB": {"Gd": 7.0, "Bi": -0.11, "S": -0.05}, "spin_polarisation_at_fermi_level_percent": 85, "with_spin_orbit": {"sizes_of_spin_moments_μB": {"Gd": 6.98}, "net_spin_moment_μB_per_formula_unit": 13.98}, "without_it_on_the_same_k_points": {"sizes_of_spin_moments_μB": {"Gd": 7.0}, "net_spin_moment_μB_per_formula_unit": 13.96}, "list_of_orders": [{"order": "parallel spins", "energy_meV_per_magnetic_atom": 0}, {"order": "spins opposed in none of the Gd–Gd pairs at 3.77 Å, none of the bridged Gd–Gd pairs at 5.33 Å and all of the Gd–Gd pairs at 9.70 Å", "energy_meV_per_magnetic_atom": 1.5}, {"order": "spins opposed in half of the Gd–Gd pairs at 3.77 Å, all of the bridged Gd–Gd pairs at 5.33 Å and half of the Gd–Gd pairs at 9.70 Å", "energy_meV_per_magnetic_atom": 10.5}]}, "ground_state": {"method": "r²SCAN+rVV10", "program": "dft", "energy_above_hull_meV_per_atom": 4}, "notes_on_the_results": {"notes": ["By their coarse meshes of k-points, the list's energies can be several meV off.", "The magnetic order is undecided, since the lowest states are too close to rank with confidence. One of them has opposed spins and no net moment, and the values are for another. The pairs that S bridges at over 140° are Gd–S–Gd at 5.33 Å (180°).", "This is the lowest state found from nine collinear starts. The list's distances and energies, per Gd, are from rougher runs with fewer k-points, on the structure relaxed from parallel spins. With the full k-points, and relaxed only where that promised a gain, the best other state lies 1.7 meV per Gd higher. The list leaves out further states, from +10.8 up.", "The minority spin has a gap of 0.17 eV, with the Fermi level within 0.05 eV of its upper edge.", "r²SCAN+rVV10 can choose the wrong magnetic order in a metal."]}}